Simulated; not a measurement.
{"material": "I4/mcm SrS₂(100) on P-3m1 La₂O₂S(01-11)", "family": "junctions of semiconductors and insulators", "design": {"substrate": "La2O2S", "film": "SrS2", "fit": 1}, "method": "One abrupt interface between two stoichiometric slabs in vacuum, at 0 K, with the film strained to the substrate. Indices are on the axes of each space group's standard setting. Each crystal was relaxed beforehand in r²SCAN+rVV10 in VASP. The learned potential PET-MAD ranked its faces and endings, and with D3 chose the arrangement, and but for magnetic metals and some other magnets set the film's thinning and inner displacements and each slab's far face, which DFT holds as they are. r²SCAN+rVV10 in our DFT code (PAW, 480 eV, dipole correction) relaxed up to 6 Å on each side of the interface, and the same atoms of each slab alone, for up to three pairs of endings. The values are those of the pair with the highest work of separation less the cost of its two cuts, which is the potential's less what the bare slabs gain in DFT. Band edges are those of the unstrained bulk crystals in HSE06, plus any spin–orbit shift from r²SCAN in VASP, lined up by the atoms' potentials in each slab's middle, and followed to the interface along any field there.", "check_against_measurements": {"summary": "The valence offsets were compared with published measurements on 103 pairs, whatever face was measured, and the conduction offsets on 40, many of them derived from measured gaps. They were 0.91 and 0.93 eV off (root mean square). Half of the valence offsets were within 0.38 eV, but 19 missed by over 1 eV, and the worst by 3.9 eV. Sorted afterwards, those with a face that is said to be made neutral by a partly filled plane, or with a warning of a field, did no better than predicting no change, and those with a gap of over 6 eV were about 1.2 eV off. The work and the dipole are unchecked. About a fifth of the library was added after this comparison: most of its magnets, ordered alloys and semimetals, every crystal of over 24 atoms, and those with Pr, Nd or a noble gas.", "properties": {"valence offset": {"bar": "missed, with a mean error in a change of 0.92 eV, against a bar of 0.35 and 1.76 for predicting no change", "least_change_taken_as_resolved": "0.95 eV"}, "conduction offset": {"bar": "missed, with a mean error in a change of 0.70 eV, against a bar of 0.35 and 1.42 for predicting no change", "least_change_taken_as_resolved": "0.95 eV"}}}, "known_limit": "Our DFT code often warns that a k-mesh, which is shifted off Γ, lacks the crystal's symmetry. For 107 bulk crystals with that warning, the HSE06 gaps were within 0.1 eV of VASP's. Its effect on the slabs is untested.", "warnings": ["Nothing tests how far the two crystals would react in time, or whether this interface could be grown. Other faces, endings or oxygen contents can give very different values."], "substrate": {"formula": "La2O2S", "space_group": "P-3m1", "lattice_lengths_A": [4.042, 4.042, 6.931], "face": "(01-11)", "cells_in_the_ending": 1, "outer_planes_before_relaxing": "O, LaS at 0.8 Å, La at 1.1 Å, O at 1.8 Å", "on_the_relaxed_bare_face": "each element's outermost atom lies at a depth of 0.0 Å for O, 0.5 Å for La and 0.6 Å for S", "hse06_gap_eV": 4.08, "r2scan_rvv10_gap_without_spin_orbit_coupling_eV": 3.34, "spin_orbit_coupling_included": true, "bare_ionisation_energy_eV": 5.66, "bare_electron_affinity_eV": 1.58}, "film": {"formula": "SrS2", "space_group": "I4/mcm", "lattice_lengths_A": [6.103, 6.103, 7.635], "face": "(100)", "cells_in_the_ending": 1, "outer_planes_before_relaxing": "S₂, Sr₂ at 0.7 Å, S₂ at 1.5 Å", "on_the_relaxed_bare_face": "each element's outermost atom lies at a depth of 0.0 Å for S and 0.9 Å for Sr", "note": "The lattice lengths are the unstrained crystal's, and the bare levels the strained film's.", "hse06_gap_eV": 2.38, "r2scan_rvv10_gap_without_spin_orbit_coupling_eV": 1.68, "spin_orbit_coupling_included": true, "bare_ionisation_energy_eV": 4.94, "bare_electron_affinity_eV": 2.56}, "fit": "2 cells of SrS₂(100) on 3 of La₂O₂S(01-11), with [01-1] along [10-1-1], in 94.2 Å² and 162 atoms; the film is strained by +1.7% and −0.6% in the plane and −0.2% along its normal", "values": {"valence_offset_eV": 1.39, "conduction_offset_eV": -0.31, "work_of_separation_J_per_m2": 0.72, "shortest_distance_across_A": 2.52, "interface_dipole_eV": 0.67, "alignment": "straddling (type I), with the lower conduction edge in SrS₂ and the higher valence edge in SrS₂"}, "standard_errors": {}, "definitions": {"valence_offset_eV": "The film's valence edge less the substrate's.", "conduction_offset_eV": "The film's conduction edge less the substrate's.", "work_of_separation_J_per_m2": "The energy to part the interface into two relaxed slabs, with the film still strained.", "shortest_distance_across_A": "The shortest distance between an atom of the substrate and one of the film.", "interface_dipole_eV": "How far joining raises the film's levels against the substrate's, from where a common vacuum level puts them."}, "search": ["the learned potential PET-MAD, with D3's dispersion, relaxed 32 placings, and has a work of separation of 0.76 J/m² for this one", "La₂O₂S ends, before relaxing and in one cell of its face, in O, LaS at 0.8 Å, La at 1.1 Å, O at 1.8 Å", "SrS₂ ends, before relaxing and in one cell of its face, in S₂, Sr₂ at 0.7 Å, S₂ at 1.5 Å"], "other_endings": [], "bonding": "shortest distance across 2.52 Å (Sr–O, the film's atom first); contacts within 1.17 times their covalent radii and 0.7 Å of both atoms' shortest: Sr–O 2.1 per nm² at 2.52–2.56 Å, S–La 5.3 per nm² at 2.93–3.53 Å, Sr–S 2.1 per nm² at 3.20–3.28 Å", "structure": {"cell_A": [[6.064, 7.765, 0.0], [-6.064, 7.765, 0.0], [0.0, 0.0, 50.4]], "symbols": "O La S La O O La S La O O La S La O O La S La O O La S La O O La S La O O La S La O O La S La O O La S La O O La S La O O La S La O O La S La O O La S La O O La S La O O La S La O O La S La O O La S La O O La S La O S S Sr Sr S S S S Sr Sr S S S S Sr Sr S S S S Sr Sr S S S S Sr Sr S S S S Sr Sr S S S S Sr Sr S S S S Sr Sr S S S S Sr Sr S S S S Sr Sr S S S S Sr Sr S S S S Sr Sr S S", "substrate_atoms": 90, "positions_from_the_learned_potential_A": [[2.02, 11.27, 7.37], [-0.01, 10.19, 7.9], [2.02, 7.83, 7.95], [-4.04, 5.59, 8.32], [-0.0, 12.32, 9.07], [-0.0, 9.67, 10.24], [2.02, 8.57, 10.97], [-4.04, 6.31, 11.18], [-0.0, 11.81, 11.37], [2.02, 10.73, 12.08], [2.02, 8.09, 13.36], [-4.04, 6.99, 14.11], [0.0, 12.5, 14.28], [2.02, 10.24, 14.45], [0.0, 9.15, 15.2], [-4.04, 6.51, 16.48], [0.0, 13.18, 17.24], [2.02, 10.92, 17.4], [-0.0, 8.66, 17.57], [0.0, 15.34, 18.33], [0.04, 12.75, 19.6], [2.01, 11.67, 20.37], [0.01, 9.38, 20.51], [0.02, 14.88, 20.72], [-4.05, 6.05, 21.56], [2.01, 11.2, 22.72], [0.04, 10.08, 23.44], [-1.95, 7.84, 23.9], [-4.03, 5.45, 24.02], [-0.19, 12.11, 24.58], [-2.02, 11.27, 7.37], [-4.05, 10.19, 7.9], [-2.02, 7.83, 7.95], [4.04, 5.59, 8.32], [2.02, 4.56, 9.07], [-4.04, 9.67, 10.24], [-2.02, 8.57, 10.97], [4.04, 6.31, 11.18], [2.02, 4.05, 11.37], [-2.02, 10.73, 12.08], [-2.02, 8.09, 13.36], [4.04, 6.99, 14.11], [2.02, 4.73, 14.28], [-2.02, 10.24, 14.45], [-4.04, 9.15, 15.2], [4.04, 6.51, 16.48], [2.02, 5.42, 17.24], [-2.02, 10.92, 17.4], [-4.04, 8.66, 17.57], [2.02, 7.57, 18.33], [2.03, 4.94, 19.58], [-2.0, 11.61, 20.31], [-4.05, 9.36, 20.51], [2.02, 7.11, 20.67], [4.09, 6.01, 21.37], [-1.93, 11.08, 22.58], [-4.06, 10.09, 23.41], [5.93, 7.89, 23.89], [4.0, 5.53, 23.66], [2.04, 4.51, 23.92], [-0.0, 3.5, 7.37], [4.04, 10.19, 7.9], [-0.0, 0.06, 7.95], [-0.0, 5.59, 8.32], [-2.02, 4.56, 9.07], [4.04, 9.67, 10.24], [-0.0, 0.81, 10.97], [-0.0, 6.31, 11.18], [-2.02, 4.05, 11.37], [0.0, 2.96, 12.08], [-0.0, 0.32, 13.36], [0.0, 6.99, 14.11], [-2.02, 4.73, 14.28], [-0.0, 2.48, 14.45], [4.04, 9.15, 15.2], [-0.0, 6.51, 16.48], [-2.02, 5.42, 17.24], [0.0, 3.16, 17.4], [4.04, 8.66, 17.57], [-2.02, 7.57, 18.33], [-2.07, 4.98, 19.61], [-0.01, 3.87, 20.31], [4.04, 9.39, 20.49], [-2.05, 7.12, 20.73], [-0.03, 6.04, 21.35], [-0.08, 3.34, 22.59], [4.01, 10.1, 23.39], [2.07, 7.85, 23.46], [0.06, 5.57, 23.69], [-1.87, 4.46, 24.57], [-2.1, 6.23, 43.03], [-0.31, 2.35, 43.03], [1.83, 4.29, 42.14], [-4.24, 8.17, 42.14], [-0.55, 6.23, 41.6], [-1.87, 10.11, 41.6], [1.13, 2.35, 39.93], [-3.54, 6.23, 39.92], [-1.21, 8.17, 39.22], [-1.2, 12.05, 39.22], [-3.46, 10.11, 38.41], [1.05, 6.23, 38.42], [-1.96, 6.23, 36.89], [-0.45, 2.34, 36.89], [1.82, 4.29, 36.15], [-4.24, 8.17, 36.15], [-0.46, 6.23, 35.41], [-1.96, 10.11, 35.41], [1.07, 2.35, 33.84], [-3.48, 6.22, 33.84], [-1.21, 8.17, 33.1], [-1.21, 12.05, 33.1], [-3.49, 10.11, 32.36], [1.07, 6.23, 32.37], [-1.92, 6.23, 30.89], [-0.47, 2.36, 30.79], [1.85, 4.31, 30.0], [-4.25, 8.2, 30.09], [-0.49, 6.23, 29.33], [-1.91, 10.13, 29.29], [1.07, 2.43, 27.67], [-3.4, 6.23, 27.97], [-1.33, 8.13, 27.06], [-0.96, 12.04, 27.02], [-3.38, 10.13, 26.32], [0.86, 6.26, 26.46], [3.96, 6.23, 43.03], [-0.31, 10.11, 43.03], [1.83, 12.05, 42.14], [1.83, 8.17, 42.14], [-0.55, 13.99, 41.6], [4.2, 10.11, 41.6], [1.13, 10.11, 39.93], [2.52, 6.23, 39.92], [4.86, 8.17, 39.22], [-1.2, 4.29, 39.22], [2.6, 10.11, 38.41], [1.05, 13.99, 38.42], [4.1, 6.23, 36.89], [-0.45, 10.11, 36.89], [1.82, 12.05, 36.15], [1.82, 8.17, 36.15], [-0.46, 13.99, 35.41], [4.1, 10.11, 35.41], [1.07, 10.11, 33.84], [2.58, 6.22, 33.84], [4.85, 8.17, 33.1], [-1.21, 4.28, 33.1], [2.57, 10.11, 32.36], [1.07, 13.99, 32.37], [4.09, 6.23, 30.83], [-0.44, 10.1, 30.81], [1.81, 12.04, 30.12], [1.83, 8.13, 30.02], [-0.54, 14.04, 29.28], [4.09, 10.11, 29.3], [1.08, 9.99, 27.61], [2.68, 6.2, 27.51], [4.88, 8.25, 27.01], [-1.3, 4.31, 27.08], [2.55, 10.36, 26.15], [-4.93, 6.47, 26.58]], "relaxed_positions_A": [[2.02, 11.27, 7.37], [-0.01, 10.19, 7.9], [2.02, 7.83, 7.95], [-4.04, 5.59, 8.32], [-0.0, 12.32, 9.07], [-0.0, 9.67, 10.24], [2.02, 8.57, 10.97], [-4.04, 6.31, 11.18], [-0.0, 11.81, 11.37], [2.02, 10.73, 12.08], [2.02, 8.09, 13.36], [-4.04, 6.99, 14.11], [0.0, 12.5, 14.28], [2.02, 10.24, 14.45], [0.0, 9.15, 15.2], [-4.04, 6.51, 16.48], [0.0, 13.18, 17.24], [2.02, 10.92, 17.4], [0.0, 8.66, 17.57], [0.0, 15.34, 18.33], [0.04, 12.72, 19.61], [2.01, 11.64, 20.38], [0.01, 9.35, 20.54], [0.02, 14.86, 20.73], [-4.05, 6.03, 21.59], [2.01, 11.16, 22.74], [0.04, 10.02, 23.47], [-1.95, 7.8, 23.96], [-4.03, 5.4, 24.03], [-0.18, 12.05, 24.63], [-2.02, 11.27, 7.37], [-4.05, 10.19, 7.9], [-2.02, 7.83, 7.95], [4.04, 5.59, 8.32], [2.02, 4.56, 9.07], [-4.04, 9.67, 10.24], [-2.02, 8.57, 10.97], [4.04, 6.31, 11.18], [2.02, 4.05, 11.37], [-2.02, 10.73, 12.08], [-2.02, 8.09, 13.36], [4.04, 6.99, 14.11], [2.02, 4.73, 14.28], [-2.02, 10.24, 14.45], [-4.04, 9.15, 15.2], [4.04, 6.51, 16.48], [2.02, 5.42, 17.24], [-2.02, 10.92, 17.4], [-4.04, 8.66, 17.57], [2.02, 7.57, 18.33], [2.03, 4.92, 19.59], [-2.0, 11.58, 20.32], [-4.05, 9.34, 20.53], [2.02, 7.09, 20.68], [4.09, 5.98, 21.4], [-1.94, 11.03, 22.62], [-4.05, 10.05, 23.43], [5.93, 7.84, 23.95], [4.0, 5.47, 23.68], [2.03, 4.46, 23.97], [-0.0, 3.5, 7.37], [4.04, 10.19, 7.9], [-0.0, 0.06, 7.95], [-0.0, 5.59, 8.32], [-2.02, 4.56, 9.07], [4.04, 9.67, 10.24], [-0.0, 0.81, 10.97], [-0.0, 6.31, 11.18], [-2.02, 4.05, 11.37], [0.0, 2.96, 12.08], [0.0, 0.32, 13.36], [0.0, 6.99, 14.11], [-2.02, 4.73, 14.28], [0.0, 2.48, 14.45], [4.04, 9.15, 15.2], [0.0, 6.51, 16.48], [-2.02, 5.42, 17.24], [0.0, 3.16, 17.4], [4.04, 8.66, 17.57], [-2.02, 7.57, 18.33], [-2.07, 4.96, 19.62], [-0.01, 3.84, 20.33], [4.03, 9.36, 20.52], [-2.04, 7.09, 20.73], [-0.04, 6.01, 21.38], [-0.08, 3.29, 22.62], [4.01, 10.04, 23.42], [2.07, 7.8, 23.52], [0.05, 5.52, 23.72], [-1.89, 4.4, 24.62], [-2.1, 6.21, 43.06], [-0.31, 2.33, 43.06], [1.83, 4.27, 42.17], [-4.24, 8.15, 42.17], [-0.55, 6.21, 41.63], [-1.87, 10.09, 41.64], [1.12, 2.33, 39.96], [-3.54, 6.21, 39.95], [-1.21, 8.15, 39.25], [-1.21, 12.03, 39.25], [-3.47, 10.1, 38.44], [1.05, 6.21, 38.45], [-1.97, 6.21, 36.92], [-0.45, 2.32, 36.92], [1.82, 4.27, 36.18], [-4.24, 8.15, 36.18], [-0.46, 6.21, 35.44], [-1.96, 10.09, 35.44], [1.07, 2.33, 33.87], [-3.48, 6.21, 33.87], [-1.21, 8.15, 33.13], [-1.21, 12.03, 33.13], [-3.49, 10.09, 32.39], [1.07, 6.21, 32.4], [-1.93, 6.21, 30.93], [-0.47, 2.34, 30.82], [1.85, 4.29, 30.01], [-4.25, 8.18, 30.1], [-0.5, 6.21, 29.36], [-1.9, 10.11, 29.31], [1.07, 2.42, 27.7], [-3.42, 6.2, 28.01], [-1.36, 8.1, 27.09], [-0.91, 12.02, 27.04], [-3.35, 10.14, 26.37], [0.86, 6.23, 26.52], [3.96, 6.21, 43.06], [-0.31, 10.09, 43.06], [1.83, 12.03, 42.17], [1.82, 8.15, 42.17], [-0.55, 13.98, 41.63], [4.2, 10.09, 41.64], [1.12, 10.09, 39.96], [2.52, 6.21, 39.95], [4.85, 8.15, 39.25], [-1.21, 4.27, 39.25], [2.6, 10.1, 38.44], [1.05, 13.98, 38.45], [4.1, 6.21, 36.92], [-0.45, 10.09, 36.92], [1.82, 12.03, 36.18], [1.82, 8.15, 36.18], [-0.46, 13.98, 35.44], [4.1, 10.09, 35.44], [1.07, 10.09, 33.87], [2.58, 6.21, 33.87], [4.85, 8.15, 33.13], [-1.21, 4.27, 33.13], [2.57, 10.09, 32.39], [1.07, 13.97, 32.4], [4.09, 6.21, 30.86], [-0.45, 10.08, 30.85], [1.8, 12.02, 30.14], [1.83, 8.11, 30.05], [-0.55, 14.03, 29.3], [4.1, 10.08, 29.32], [1.07, 9.93, 27.65], [2.7, 6.18, 27.54], [4.87, 8.23, 27.02], [-1.3, 4.29, 27.11], [2.52, 10.42, 26.2], [-4.92, 6.52, 26.59]], "largest_force_eV_per_A": 0.015}, "run_times": ["structure search with the learned potential PET-MAD and D3 (162 atoms): 297 s on 16 vCPUs (AMD EPYC).", "r²SCAN+rVV10 potentials and edges of a bulk crystal in our DFT code, 2 runs (5 to 6 atoms): 5 s each on 16 vCPUs (AMD EPYC).", "HSE06 band edges of a bulk crystal in our DFT code, 2 runs (5 to 6 atoms): 8 to 10 s each on 16 vCPUs (AMD EPYC).", "r²SCAN+rVV10 relaxation of a slab in our DFT code, 3 runs (72 to 162 atoms): 63 to 1,240 s each on 16 vCPUs (AMD EPYC, Intel Xeon).", "r²SCAN+rVV10 single point of a slab in our DFT code, 3 runs (72 to 162 atoms): 37 to 438 s each on 16 vCPUs (Intel Xeon)."]}